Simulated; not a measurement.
{"series": "Wet etching by water, helped by NH₃, with 3 further water molecules: M(OH)₂(H₂O)–OM(OH)₂(H₂O)", "what_changes": "the element M", "about": "These values are gathered from the members' own records, and the series may have further members that aren't given here. A pair of members is compared in the methods that have both. The methods disagree on it if two put it in opposite orders, each by more than any stated margin, and it's otherwise too close to tell if one is within that margin. Signs are counted likewise. A percentage is null where the mean size is within the margin. Agreement between methods doesn't show that they're right.", "quantities": [{"quantity": "the free-energy barrier at 25 °C, in kJ/mol, as the largest rise from the separate reactants, their complex or an intermediate", "methods_and_checks": ["Each cluster is a free molecule, whose name gives the bond that breaks after a dash, or as atoms 1 and 2 of its SMILES, and one step's rate isn't a film's etch rate. The functionals' values are def2-TZVPD single points by PySCF 2.15.1, in SMD water unless another continuum is named, on B3LYP-D4's structures, which a learned potential proposed, and with B3LYP-D4's vibrations. Any CCSD(T) is Psi4 1.11's DLPNO, with MP2's correction to the basis limit and ωB97M-V's solvation. The separate reactants are the cluster alone, and the etchant with its waters, each at 1 mol/L but for water, which is pure. Every method's barrier is along the path whose top is the lowest found by ωB97M-V, though it may start from a minimum beside that path, and every method's highest free energy is on that same path, which needn't be the lowest by the other methods. These calculations missed their check against measurements. ωB97M-V's barriers are 13 kJ/mol (17%) off on average for molecules in water, and order 49 of 53 clearly different pairs rightly, but its differences are about as far off as the measured ones are large. Against films' etch rates it's 27 kJ/mol (30%) off for Si, Ge and their compounds, and 44 (54%) too low for metals' oxides. It orders only 24 of 35 clear pairs of films rightly, and wrongly makes nitride faster than silica in dilute HF, and Ge slower than Si in H₂O₂.", "A metal starts with at most four neighbours here, fewer than it has in many solids, and so may react far more easily than its film. Its levels include its uptake of water, which is taken to be fast, so they aren't like for like with a nonmetal's. It can take up only the case's own few waters, which it shares with any second metal, so it may still have too few.", "Water's own path also runs in such a bath, so a barrier above water's doesn't mean that this etchant slows the step."], "members": [{"member": "Al(OH)₂(H₂O)–OAl(OH)₂(H₂O)", "note": "Hydrolysis. The cluster's form has OH(Al) and OH(Al)(Al) in place of the named form's O(Al)(Al) and OH₂(Al), since none was found that is clearly lower by ωB97M-V.", "ωB97M-V": 38.3, "PBE0-D3(BJ)": 42.6, "r²SCAN-D4": 38.4, "LC-ωPBE-D3(BJ)": 40.5, "ωB97M-V in C-PCM": 34.9}, {"member": "Ga(OH)₂(H₂O)–OGa(OH)₂(H₂O)", "note": "Hydrolysis. The cluster's form has OH(Ga) and OH(Ga)(Ga) in place of the named form's O(Ga)(Ga) and OH₂(Ga), since none was found that is clearly lower by ωB97M-V.", "ωB97M-V": 31.9, "PBE0-D3(BJ)": 33.7, "r²SCAN-D4": 26.4, "LC-ωPBE-D3(BJ)": 34.0, "ωB97M-V in C-PCM": 29.5}, {"member": "In(OH)₂(H₂O)–OIn(OH)₂(H₂O)", "note": "Hydrolysis. The cluster's form has OH(In) and OH(In)(In) in place of the named form's O(In)(In) and OH₂(In), since none was found that is clearly lower by ωB97M-V. Its record lists a doubt.", "ωB97M-V": 34.8, "PBE0-D3(BJ)": 29.5, "r²SCAN-D4": 34.5, "LC-ωPBE-D3(BJ)": 31.9, "ωB97M-V in C-PCM": 44.8}], "agreement": {"margin": 4.0, "all methods": {"on_each_member's_sign": {"agree": 3, "disagree": 0}, "on_each_pair's_order": {"agree": 1, "disagree": 2}}, "PBE0-D3(BJ) against ωB97M-V": {"on_each_member's_sign": {"agree": 3, "disagree": 0}, "on_each_pair's_order": {"agree": 1, "disagree": 0, "too_close_to_tell": 2}, "mean_difference": 0.267, "mean_absolute_difference_as_percent_of_the_mean_size": 10.9, "mean_absolute_difference_in_changes_between_members_as_percent_of_their_mean_size": 150.0}, "r²SCAN-D4 against ωB97M-V": {"on_each_member's_sign": {"agree": 3, "disagree": 0}, "on_each_pair's_order": {"agree": 1, "disagree": 0, "too_close_to_tell": 2}, "mean_difference": -1.9, "mean_absolute_difference_as_percent_of_the_mean_size": 5.6, "mean_absolute_difference_in_changes_between_members_as_percent_of_their_mean_size": 87.5}, "LC-ωPBE-D3(BJ) against ωB97M-V": {"on_each_member's_sign": {"agree": 3, "disagree": 0}, "on_each_pair's_order": {"agree": 1, "disagree": 0, "too_close_to_tell": 2}, "mean_difference": 0.467, "mean_absolute_difference_as_percent_of_the_mean_size": 6.9, "mean_absolute_difference_in_changes_between_members_as_percent_of_their_mean_size": 79.7}, "ωB97M-V in C-PCM against ωB97M-V": {"on_each_member's_sign": {"agree": 3, "disagree": 0}, "on_each_pair's_order": {"agree": 1, "disagree": 0, "too_close_to_tell": 2}, "mean_difference": 1.4, "mean_absolute_difference_as_percent_of_the_mean_size": 15.0, "mean_absolute_difference_in_changes_between_members_as_percent_of_their_mean_size": 209.4}}}, {"quantity": "the path's highest free energy above the separate reactants at 25 °C, in kJ/mol", "methods_and_checks": ["Each cluster is a free molecule, whose name gives the bond that breaks after a dash, or as atoms 1 and 2 of its SMILES, and one step's rate isn't a film's etch rate. The functionals' values are def2-TZVPD single points by PySCF 2.15.1, in SMD water unless another continuum is named, on B3LYP-D4's structures, which a learned potential proposed, and with B3LYP-D4's vibrations. Any CCSD(T) is Psi4 1.11's DLPNO, with MP2's correction to the basis limit and ωB97M-V's solvation. The separate reactants are the cluster alone, and the etchant with its waters, each at 1 mol/L but for water, which is pure. Every method's barrier is along the path whose top is the lowest found by ωB97M-V, though it may start from a minimum beside that path, and every method's highest free energy is on that same path, which needn't be the lowest by the other methods. These calculations missed their check against measurements. ωB97M-V's barriers are 13 kJ/mol (17%) off on average for molecules in water, and order 49 of 53 clearly different pairs rightly, but its differences are about as far off as the measured ones are large. Against films' etch rates it's 27 kJ/mol (30%) off for Si, Ge and their compounds, and 44 (54%) too low for metals' oxides. It orders only 24 of 35 clear pairs of films rightly, and wrongly makes nitride faster than silica in dilute HF, and Ge slower than Si in H₂O₂.", "A metal starts with at most four neighbours here, fewer than it has in many solids, and so may react far more easily than its film. Its levels include its uptake of water, which is taken to be fast, so they aren't like for like with a nonmetal's. It can take up only the case's own few waters, which it shares with any second metal, so it may still have too few.", "Water's own path also runs in such a bath, so a barrier above water's doesn't mean that this etchant slows the step."], "members": [{"member": "Al(OH)₂(H₂O)–OAl(OH)₂(H₂O)", "ωB97M-V": 1.8, "PBE0-D3(BJ)": -1.0, "r²SCAN-D4": -7.3, "LC-ωPBE-D3(BJ)": 3.4, "ωB97M-V in C-PCM": -9.3}, {"member": "Ga(OH)₂(H₂O)–OGa(OH)₂(H₂O)", "ωB97M-V": 6.9, "PBE0-D3(BJ)": 2.1, "r²SCAN-D4": -9.2, "LC-ωPBE-D3(BJ)": 9.3, "ωB97M-V in C-PCM": -6.7}, {"member": "In(OH)₂(H₂O)–OIn(OH)₂(H₂O)", "ωB97M-V": -17.5, "PBE0-D3(BJ)": -14.4, "r²SCAN-D4": -37.4, "LC-ωPBE-D3(BJ)": -16.9, "ωB97M-V in C-PCM": -34.8}], "agreement": {"margin": 4.0, "all methods": {"on_each_member's_sign": {"agree": 1, "disagree": 1, "too_close_to_tell": 1}, "on_each_pair's_order": {"agree": 2, "disagree": 0, "too_close_to_tell": 1}}, "PBE0-D3(BJ) against ωB97M-V": {"on_each_member's_sign": {"agree": 1, "disagree": 0, "too_close_to_tell": 2}, "on_each_pair's_order": {"agree": 2, "disagree": 0, "too_close_to_tell": 1}, "mean_difference": -1.5, "mean_absolute_difference_as_percent_of_the_mean_size": 40.8, "mean_absolute_difference_in_changes_between_members_as_percent_of_their_mean_size": 32.4}, "r²SCAN-D4 against ωB97M-V": {"on_each_member's_sign": {"agree": 1, "disagree": 1, "too_close_to_tell": 1}, "on_each_pair's_order": {"agree": 2, "disagree": 0, "too_close_to_tell": 1}, "mean_difference": -15.0, "mean_absolute_difference_as_percent_of_the_mean_size": 172.1, "mean_absolute_difference_in_changes_between_members_as_percent_of_their_mean_size": 44.3}, "LC-ωPBE-D3(BJ) against ωB97M-V": {"on_each_member's_sign": {"agree": 2, "disagree": 0, "too_close_to_tell": 1}, "on_each_pair's_order": {"agree": 3, "disagree": 0}, "mean_difference": 1.53, "mean_absolute_difference_as_percent_of_the_mean_size": 17.6, "mean_absolute_difference_in_changes_between_members_as_percent_of_their_mean_size": 7.4}, "ωB97M-V in C-PCM against ωB97M-V": {"on_each_member's_sign": {"agree": 1, "disagree": 1, "too_close_to_tell": 1}, "on_each_pair's_order": {"agree": 2, "disagree": 0, "too_close_to_tell": 1}, "mean_difference": -14.0, "mean_absolute_difference_as_percent_of_the_mean_size": 160.3, "mean_absolute_difference_in_changes_between_members_as_percent_of_their_mean_size": 25.4}}}]}